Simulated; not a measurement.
{"series": "The (100) films of RuSi (CsCl type) with both faces ending in Si", "what_changes": "the thickness", "about": "These values are gathered from the members' own records, and the series may have further members that aren't given here. A pair of members is compared in the methods that have both. The methods disagree on it if two put it in opposite orders, each by more than any stated margin, and it's otherwise too close to tell if one is within that margin. Signs are counted likewise. A percentage is null where the mean size is within the margin. Agreement between methods doesn't show that they're right.", "quantities": [{"quantity": "the ballistic conductance per area along [010], in 1/(fΩ m²)", "methods_and_checks": [{"for": ["0.44 nm, of RuSi2", "1.02 nm, of Ru3Si4", "1.90 nm, of Ru6Si7", "3.06 nm, of Ru10Si11"], "about": "Plane-wave DFT in VASP, for perfect, free-standing cuts through the crystal, relaxed in r²SCAN in their shortest repeat, and scaled to each other method's lattice. PBEsol+SOC has spin–orbit coupling. Sizes are nominal. The ballistic conductance counts the open channels at 300 K, and isn't a resistivity. It hasn't been checked against measurements."}, {"for": ["0.73 nm, of Ru2Si3"], "about": "Plane-wave DFT in VASP, for perfect, free-standing cuts through the crystal, relaxed in r²SCAN in their shortest repeat, and scaled to each other method's lattice. Sizes are nominal. The ballistic conductance counts the open channels at 300 K, and isn't a resistivity. It hasn't been checked against measurements."}], "members": [{"member": "0.44 nm, of RuSi2", "r²SCAN": 0.906, "PBEsol": 0.922, "RPBE": 0.914, "PBEsol+SOC": 0.908}, {"member": "0.73 nm, of Ru2Si3", "note": "It has moments in r²SCAN, unlike the bulk in these runs. r²SCAN tends to overestimate a metal's moments, so they may be too large or spurious.", "r²SCAN": 0.627, "PBEsol": 0.931, "RPBE": 0.859}, {"member": "1.02 nm, of Ru3Si4", "note": "It has moments in r²SCAN, unlike the bulk in these runs. r²SCAN tends to overestimate a metal's moments, so they may be too large or spurious. The methods differ by over half on the largest moment, which is part of their spread.", "r²SCAN": 0.533, "PBEsol": 0.878, "RPBE": 0.85, "PBEsol+SOC": 0.859}, {"member": "1.90 nm, of Ru6Si7", "r²SCAN": 0.643, "PBEsol": 0.66, "RPBE": 0.656, "PBEsol+SOC": 0.655}, {"member": "3.06 nm, of Ru10Si11", "r²SCAN": 0.484, "PBEsol": 0.488, "RPBE": 0.494, "PBEsol+SOC": 0.477}], "agreement": {"margin": 0.01, "all methods": {"on_each_member's_sign": {"agree": 5, "disagree": 0}, "on_each_pair's_order": {"agree": 6, "disagree": 2, "too_close_to_tell": 2}}, "PBEsol against r²SCAN": {"on_each_member's_sign": {"agree": 5, "disagree": 0}, "on_each_pair's_order": {"agree": 7, "disagree": 2, "too_close_to_tell": 1}, "mean_difference": 0.137, "mean_absolute_difference_as_percent_of_the_mean_size": 21.5, "mean_absolute_difference_in_changes_between_members_as_percent_of_their_mean_size": 101.7}, "RPBE against r²SCAN": {"on_each_member's_sign": {"agree": 5, "disagree": 0}, "on_each_pair's_order": {"agree": 7, "disagree": 2, "too_close_to_tell": 1}, "mean_difference": 0.116, "mean_absolute_difference_as_percent_of_the_mean_size": 18.2, "mean_absolute_difference_in_changes_between_members_as_percent_of_their_mean_size": 88.1}, "PBEsol+SOC against r²SCAN": {"on_each_member's_sign": {"agree": 4, "disagree": 0}, "on_each_pair's_order": {"agree": 5, "disagree": 1}, "mean_difference": 0.0832, "mean_absolute_difference_as_percent_of_the_mean_size": 13.5, "mean_absolute_difference_in_changes_between_members_as_percent_of_their_mean_size": 73.3}}}, {"quantity": "the ballistic conductance per area along [011], in 1/(fΩ m²)", "methods_and_checks": [{"for": ["0.44 nm, of RuSi2", "1.02 nm, of Ru3Si4", "1.90 nm, of Ru6Si7", "3.06 nm, of Ru10Si11"], "about": "Plane-wave DFT in VASP, for perfect, free-standing cuts through the crystal, relaxed in r²SCAN in their shortest repeat, and scaled to each other method's lattice. PBEsol+SOC has spin–orbit coupling. Sizes are nominal. The ballistic conductance counts the open channels at 300 K, and isn't a resistivity. It hasn't been checked against measurements."}, {"for": ["0.73 nm, of Ru2Si3"], "about": "Plane-wave DFT in VASP, for perfect, free-standing cuts through the crystal, relaxed in r²SCAN in their shortest repeat, and scaled to each other method's lattice. Sizes are nominal. The ballistic conductance counts the open channels at 300 K, and isn't a resistivity. It hasn't been checked against measurements."}], "members": [{"member": "0.44 nm, of RuSi2", "r²SCAN": 0.877, "PBEsol": 0.903, "RPBE": 0.918, "PBEsol+SOC": 0.887}, {"member": "0.73 nm, of Ru2Si3", "note": "It has moments in r²SCAN, unlike the bulk in these runs. r²SCAN tends to overestimate a metal's moments, so they may be too large or spurious.", "r²SCAN": 0.615, "PBEsol": 0.891, "RPBE": 0.834}, {"member": "1.02 nm, of Ru3Si4", "note": "It has moments in r²SCAN, unlike the bulk in these runs. r²SCAN tends to overestimate a metal's moments, so they may be too large or spurious. The methods differ by over half on the largest moment, which is part of their spread.", "r²SCAN": 0.534, "PBEsol": 0.811, "RPBE": 0.798, "PBEsol+SOC": 0.793}, {"member": "1.90 nm, of Ru6Si7", "r²SCAN": 0.617, "PBEsol": 0.634, "RPBE": 0.626, "PBEsol+SOC": 0.623}, {"member": "3.06 nm, of Ru10Si11", "r²SCAN": 0.475, "PBEsol": 0.473, "RPBE": 0.475, "PBEsol+SOC": 0.459}], "agreement": {"margin": 0.01, "all methods": {"on_each_member's_sign": {"agree": 5, "disagree": 0}, "on_each_pair's_order": {"agree": 8, "disagree": 1, "too_close_to_tell": 1}}, "PBEsol against r²SCAN": {"on_each_member's_sign": {"agree": 5, "disagree": 0}, "on_each_pair's_order": {"agree": 8, "disagree": 1, "too_close_to_tell": 1}, "mean_difference": 0.119, "mean_absolute_difference_as_percent_of_the_mean_size": 19.2, "mean_absolute_difference_in_changes_between_members_as_percent_of_their_mean_size": 92.1}, "RPBE against r²SCAN": {"on_each_member's_sign": {"agree": 5, "disagree": 0}, "on_each_pair's_order": {"agree": 8, "disagree": 1, "too_close_to_tell": 1}, "mean_difference": 0.107, "mean_absolute_difference_as_percent_of_the_mean_size": 17.1, "mean_absolute_difference_in_changes_between_members_as_percent_of_their_mean_size": 83.2}, "PBEsol+SOC against r²SCAN": {"on_each_member's_sign": {"agree": 4, "disagree": 0}, "on_each_pair's_order": {"agree": 5, "disagree": 1}, "mean_difference": 0.0648, "mean_absolute_difference_as_percent_of_the_mean_size": 11.6, "mean_absolute_difference_in_changes_between_members_as_percent_of_their_mean_size": 64.3}}}, {"quantity": "the excess energy over the bulk and any surplus element, for the nominal surface, as a mean of both faces, in J/m²", "methods_and_checks": [{"for": ["0.44 nm, of RuSi2", "1.02 nm, of Ru3Si4", "1.90 nm, of Ru6Si7", "3.06 nm, of Ru10Si11"], "about": "Plane-wave DFT in VASP, for perfect, free-standing cuts through the crystal, relaxed in r²SCAN in their shortest repeat, and scaled to each other method's lattice. PBEsol+SOC has spin–orbit coupling. Sizes are nominal. The ballistic conductance counts the open channels at 300 K, and isn't a resistivity. It hasn't been checked against measurements."}, {"for": ["0.73 nm, of Ru2Si3"], "about": "Plane-wave DFT in VASP, for perfect, free-standing cuts through the crystal, relaxed in r²SCAN in their shortest repeat, and scaled to each other method's lattice. Sizes are nominal. The ballistic conductance counts the open channels at 300 K, and isn't a resistivity. It hasn't been checked against measurements."}], "members": [{"member": "0.44 nm, of RuSi2", "r²SCAN": 2.06, "PBEsol": 1.95, "RPBE": 1.68}, {"member": "0.73 nm, of Ru2Si3", "note": "It has moments in r²SCAN, unlike the bulk in these runs. r²SCAN tends to overestimate a metal's moments, so they may be too large or spurious.", "r²SCAN": 2.29, "PBEsol": 2.22, "RPBE": 1.92}, {"member": "1.02 nm, of Ru3Si4", "note": "It has moments in r²SCAN, unlike the bulk in these runs. r²SCAN tends to overestimate a metal's moments, so they may be too large or spurious. The methods differ by over half on the largest moment, which is part of their spread.", "r²SCAN": 2.31, "PBEsol": 2.21, "RPBE": 1.93}, {"member": "1.90 nm, of Ru6Si7", "r²SCAN": 2.32, "PBEsol": 2.19, "RPBE": 1.91}, {"member": "3.06 nm, of Ru10Si11", "r²SCAN": 2.31, "PBEsol": 2.19, "RPBE": 1.91}], "agreement": {"margin": 0.03, "all methods": {"on_each_member's_sign": {"agree": 5, "disagree": 0}, "on_each_pair's_order": {"agree": 4, "disagree": 0, "too_close_to_tell": 6}}, "PBEsol against r²SCAN": {"on_each_member's_sign": {"agree": 5, "disagree": 0}, "on_each_pair's_order": {"agree": 4, "disagree": 0, "too_close_to_tell": 6}, "mean_difference": -0.106, "mean_absolute_difference_as_percent_of_the_mean_size": 4.7, "mean_absolute_difference_in_changes_between_members_as_percent_of_their_mean_size": 25.9}, "RPBE against r²SCAN": {"on_each_member's_sign": {"agree": 5, "disagree": 0}, "on_each_pair's_order": {"agree": 4, "disagree": 0, "too_close_to_tell": 6}, "mean_difference": -0.388, "mean_absolute_difference_as_percent_of_the_mean_size": 17.2, "mean_absolute_difference_in_changes_between_members_as_percent_of_their_mean_size": 18.5}}}]}